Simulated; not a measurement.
{"formula": "PtSiP", "space_group": "Pbca", "property": "effective masses", "method": {"name": "r²SCAN without spin–orbit coupling or phonons, as the bare bands' conductivity masses, averaged over each edge's carriers at 300 K", "program": "The DFT code and BoltzTraP2 26.3.1"}, "notes": ["A carrier's mass is the harmonic mean over directions.", "The distance to the next band is the least at one k-point, among the states within 0.1 eV of the edge.", "Spin–orbit coupling on its heavy atoms can change the masses markedly."], "caution": "Some of these results are doubtful; see the notes after them.", "structure": {"cell": {"a": 5.968, "b": 5.974, "c": 10.747}, "sites": [["Pt", "8c", 0.0041, 0.1173, 0.1173], ["Si", "8c", 0.1308, 0.2421, 0.4183], ["P", "8c", 0.1142, 0.5017, 0.1722]], "relaxed_in": "r²SCAN", "starting_structure": "a guess, made by putting other elements into another crystal's structure, and relaxing or resizing it with learned potentials"}, "values": {"electron_mass_mₑ": 1.1, "electron_masses_by_direction_mₑ": {"along a": 0.73, "along b": 1.1, "along c": 2.3}, "electron_density_of_states_mass_mₑ": 1.6, "effective_density_of_conduction_states_at_300_K_per_cm3": 4.9e+19, "conduction_bottom_at": "Γ", "distance_to_the_next_conduction_band_eV": 0.07, "hole_mass_mₑ": 0.24, "hole_masses_by_direction_mₑ": {"along c": 0.12, "along a": 0.39, "along b": 0.69}, "hole_density_of_states_mass_mₑ": 0.29, "effective_density_of_valence_states_at_300_K_per_cm3": 3.9e+18, "valence_top_at": "Γ", "distance_to_the_next_valence_band_eV": 0.69}, "ground_state": {"method": "r²SCAN", "program": "dft", "energy_above_hull_meV_per_atom": 35, "magnetic_order": "none"}, "notes_on_the_results": {"notes": ["The gap of these bands, 0.23 eV, is well under HSE06's with spin–orbit coupling, 0.56, so a light band's mass is probably too light.", "The remaining notes are on the crystal's structure and ground state.", "In r²SCAN, a gap as narrow as this crystal's is often half the real one, or less."], "on_the_method": {"known_error": "These bands' gap is far from HSE06's, which our tests don't cover, and a light band's mass can then be off by a factor of two or more."}}, "run_times": {"this_property": ["r²SCAN single point with band energies, 6 runs (24 atoms, 64 k-points): from 15 s (bands at 36 k-points) to 85 s (bands at 248 k-points) on 16 vCPUs, summing to 4.1 min.", "BoltzTraP2, band interpolation and Boltzmann transport (24 atoms, 6 bands, 686 irreducible k-points): 12 s on 4 vCPUs (Intel Xeon).", "Together these used 66 vCPU-minutes."]}}